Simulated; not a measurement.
{"property": "binding of a point defect to a dislocation", "host": "W", "host_structure": "bcc", "dislocation": "⟨100⟩ edge dislocation", "burgers_vector": "⟨100⟩, 3.15 Å long", "line": "⟨011⟩", "glide_plane": "{011}", "defect": "Al in place of W", "series": ["Substitutes for W, and its vacancy, at the ⟨100⟩ edge dislocation in W, by defect", "Al in place of W at the dislocations of W, by dislocation", "Substitutional Al at the ⟨100⟩ edge dislocation in bcc elements, by host"], "definition": "The defect's energy in the perfect crystal less that at its best place found at the core, each over the same cell without it, so that a positive value means attraction. The defect is defined by the atoms added and removed, and may take any shape.", "cell": "A periodic cell of 588 atoms, 8.9 Å long along the line, has two straight dislocations of opposite sign. Each lies 20 Å from the nearest other, and the cell was strained to cancel its mean normal stresses across the line, which leaves shear stresses of up to 0.7 GPa. One dislocation takes the defect.", "method": "Plane-wave PAW DFT in our DFT code, at 0 K, with no vibrations or spin–orbit coupling. Every run has a cutoff of 330 eV (the middle of its fade, and below the program's default for many elements), with our DFT code's larger frozen core for W, and Gaussian smearing of 0.25 eV. PBEsol relaxed the structures, at its own lattice. The values in r²SCAN and RPBE are single points on those, scaled to each one's own volume. Each supercell's energy follows our DFT code's search for lower electronic states, magnetic ones included. The reference is a perfect supercell of 252 atoms with the same length along the line. Forces are under 0.02 eV/Å, with the atoms over 11 Å across the line from the defect held, on a 1×1×2 k-mesh that is shifted by a quarter step. Half-shifted meshes of 2×2×7 and 3×3×7 in the two cells, run from the same moments with no new search, change PBEsol's binding by -0.01 eV, which is added to each method's value. They also decide between places within 0.08 eV.", "search": "At the core the learned potential PET-MAD made 47 relaxations, from unlike sites and from random leaps. DFT relaxed 4 structures: the lowest of those and some sites picked for their strain or bonding. The perfect crystal was searched likewise, with 1 in DFT.", "known_errors": "This kind of calculation narrowly missed its check against measurements. r²SCAN gave 9 of 13 bindings within a factor of 1.5 (median error 18%), while H in Al, N in Fe, O in Ta and Ag in Al were 36 to 70% too weak. Differences between like cases had 13 of 16 signs right, but a median error of 53%, where 50% was allowed. That covers only the hosts Al, Fe, Ni, Cu, Ag, Ta and W. In a test with embedded-atom potentials, this cell bound a vacancy 3% more strongly in W and 0% more strongly in Fe than a cell over twice as wide. In 5 DFT repeats, a line at least half as long again changed the binding by 0.015 eV (3%) on average. In 11 random cases, a search twice as wide and from another seed changed none by over 0.03 eV (3%). On nine bindings in Al, Cu, Mo and W, eight of them in smaller cells, r²SCAN in VASP differed by 0.012 eV (2%) on average, and by at most 0.035 eV (9%). On 27 in Al, Nb and Ta it differed by 0.029 eV (4%) on average, and most for Fe, whose moments differed too: by 0.12 eV (14%) in Ta, and by 0.23 eV in Nb, where our DFT code found no binding. In 58 tests of r²SCAN, PBEsol and RPBE on small cells, these settings gave forces within 0.5% of those at 600 eV with the default cores.", "binding_energy_eV": {"PBEsol": 1.25, "r²SCAN": 1.33, "RPBE": 1.21}, "agreement": "All find attraction. They span 0.12 eV, or 9% of their mean size.", "by_place": {"about": "PBEsol's binding at each unlike place that it relaxed, on the relaxations' mesh, plus the finer meshes' change of the best place's binding. So the other rows can be 0.1 eV off.", "columns": ["x from the core's middle (Å)", "y", "the clean site's volume (% over the crystal's)", "nearest atoms", "binding (eV)"], "rows": [[0.8, -1.4, -5.7, "11 W at 2.55–3.06 Å", 1.25], [-0.6, -1.3, 0.9, "11 W at 2.60–3.17 Å", 1.01], [0.8, 1.2, 24.5, "9 W at 2.61–3.22 Å", 0.41], [16.0, -0.6, -0.1, "14 W at 2.74–3.14 Å", -0.02, "between the dislocations"]]}, "structures_in_PBEsol": {"about": "Of the main states. Atoms are given in Å from the guest, with z along the line, and at the core y normal to {011}. The crystal's nearest neighbours are 2.73 Å apart. A Löwdin charge depends on its basis, and suits only a comparison of the two places.", "clean_core": {"atoms_unlike_the_crystal's_by_common_neighbour_analysis_in_4.46_ang_of_line": {"other": 10}}, "at_the_core": {"ang_from_the_core's_middle": 1.7, "side": "the extra half-plane's (compressed)", "clean_site's_Voronoi_volume_percent_over_the_crystal's": -5.7, "nearest_atoms": "11 W at 2.55–3.06 Å", "ang_off_its_site": 0.05, "host_atoms_that_moved_over_0.3_bonds": 0, "Lowdin_charge_e": -0.61, "moment_added_to_the_cell_muB": 0.0, "atoms": ["Al 0.00 0.00 0.00", "W 0.64 2.47 0.00", "W -1.48 -2.08 0.00", "W 1.53 -2.10 0.00", "W -1.34 0.24 -2.22", "W -1.34 0.24 2.22", "W 1.35 0.18 2.24", "W 1.35 0.18 -2.24", "W -2.70 0.41 0.00", "W 2.75 0.33 0.00", "W 0.03 -2.12 -2.21", "W 0.02 -2.12 2.21"]}, "in_the_perfect_crystal": {"nearest_atoms": "14 W at 2.75–3.12 Å", "ang_off_its_site": 0.0, "host_atoms_that_moved_over_0.3_bonds": 0, "Lowdin_charge_e": -0.58, "moment_added_to_the_cell_muB": 0.0, "atoms": ["Al 0.00 0.00 0.00", "W -1.59 -2.25 0.00", "W 1.59 2.25 0.00", "W 1.59 0.00 -2.25", "W 1.59 -2.25 0.00", "W -1.59 0.00 2.25", "W -1.59 0.00 -2.25", "W -1.59 2.25 0.00", "W 1.59 0.00 2.25", "W 0.00 -2.21 2.21", "W 0.00 2.21 -2.21", "W 0.00 -2.21 -2.21", "W 3.12 0.00 0.00", "W 0.00 2.21 2.21", "W -3.12 0.00 0.00"]}}, "run_times": ["PBEsol relaxation of the host alone in the dipole's cell, with a search for lower electronic states, in our DFT code (588 atoms): 131 s on one H200.", "a search of a defect's sites and shapes, with the learned potential PET-MAD, 2 runs (252 to 588 atoms): 85 to 218 s each on 16 vCPUs (AMD EPYC).", "PBEsol relaxation of the defect in the dipole's cell, with a search for lower electronic states, in our DFT code, 4 runs (588 atoms): 109 to 134 s each on one H100.", "PBEsol single point of the host alone in the dipole's cell, on a finer mesh, in our DFT code (588 atoms): 66 s on one H200.", "PBEsol single point of the defect in the dipole's cell, on a finer mesh, in our DFT code (588 atoms): 70 s on one H100.", "r²SCAN single point of the defect in the dipole's cell, with a search for lower electronic states, in our DFT code (588 atoms): 188 s on one H100.", "r²SCAN single point of the host alone in the dipole's cell, with a search for lower electronic states, in our DFT code (588 atoms): 182 s on one H200.", "RPBE single point of the defect in the dipole's cell, with a search for lower electronic states, in our DFT code (588 atoms): 104 s on one H100.", "RPBE single point of the host alone in the dipole's cell, with a search for lower electronic states, in our DFT code (588 atoms): 100 s on one H200.", "PBEsol relaxation of the host alone in the perfect supercell, with a search for lower electronic states, in our DFT code (252 atoms): 553 s on 16 vCPUs (AMD EPYC).", "PBEsol relaxation of the defect in the perfect supercell, with a search for lower electronic states, in our DFT code (252 atoms): 26 s on one H100.", "PBEsol single point of the host alone in the perfect supercell, on a finer mesh, in our DFT code (252 atoms): 38 s on one H200.", "PBEsol single point of the defect in the perfect supercell, on a finer mesh, in our DFT code (252 atoms): 32 s on one H100.", "r²SCAN single point of the defect in the perfect supercell, with a search for lower electronic states, in our DFT code (252 atoms): 39 s on one H100.", "r²SCAN single point of the host alone in the perfect supercell, with a search for lower electronic states, in our DFT code (252 atoms): 1,137 s on 16 vCPUs (AMD EPYC).", "RPBE single point of the defect in the perfect supercell, with a search for lower electronic states, in our DFT code (252 atoms): 24 s on one H100.", "RPBE single point of the host alone in the perfect supercell, with a search for lower electronic states, in our DFT code (252 atoms): 642 s on 16 vCPUs (AMD EPYC)."]}